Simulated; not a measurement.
{"series": "Selective deposition: each precursor on a layer of EtOH [ethanol] on bare TiN(100)", "what_changes": "the precursor", "about": "These values are gathered from the members' own records, and the series may have further members that aren't given here. A pair of members is compared in the methods that have both. The methods disagree on it if two put it in opposite orders, each by more than any stated margin, and it's otherwise too close to tell if one is within that margin. Signs are counted likewise. A percentage is null where the mean size is within the margin. Agreement between methods doesn't show that they're right.", "quantities": [{"quantity": "the whole precursor's adsorption energy on the full layer, in eV", "methods_and_checks": ["Plane-wave PAW DFT on slabs in the DFT code. Learned potentials proposed the structures, r²SCAN+rVV10 converged them, and any other method is a single point on those. Energies have no zero-point terms. Each member has the fastest of its searched reactions, by transition-state theory at 250 °C and 10 Pa, so the sort can change along the series. A product can fall back until its by-product leaves, or until a further step uses it up, which is assumed to take a second. An H atom that splits off an arriving molecule on a metal is assumed not to return. The layer is one packing in a small periodic cell, on an ideal slab, and a missing molecule repeats in every cell. A real layer has a range of gaps, and boundaries and dirt, and can spread aside to make room. A co-reactant can also change it, as by hydrolysing a silane's remaining ligands. So these numbers don't say whether a real film grows. No barrier in a layer has been checked against a measurement. Forty cases on layers were searched again, from another seed and with twice the effort. In r²SCAN+rVV10, 76 bound states moved by 0.06 eV on average (5% of the binding), and three were lower by 0.2 to 0.9 eV. 126 reactions' tops moved by 0.15 eV (13% of their mean distance from the gas's level): 12 were lower by 0.2 to 1.3 eV, and 14 higher by 0.2 to 1.0. So the fastest rate at 250 °C moved over a hundredfold on 17 of 75 faces. Both searches share their potentials and their rules for sites, and can miss the same path. These are calculated steps on ideal slabs, and no forecast of whether or where a film grows, even where the methods agree. A rule that we built on such steps called 22 of 50 published cases of selective deposition rightly (44%), where always saying “no selectivity” gets 25."], "members": [{"member": "Hf(NMe₂)₄ [tetrakis(dimethylamido)hafnium]", "r²SCAN+rVV10": -0.57, "rev-vdW-DF2": -0.49, "optB88-vdW": -0.76}, {"member": "HfCl₄ [hafnium tetrachloride]", "r²SCAN+rVV10": -0.38, "rev-vdW-DF2": -0.32, "optB88-vdW": -0.48}, {"member": "Mo(CO)₆ [hexacarbonylmolybdenum]", "r²SCAN+rVV10": -0.35, "rev-vdW-DF2": -0.27, "optB88-vdW": -0.44}, {"member": "Mo(NtBu)₂(NMe₂)₂ [bis(tert-butylimido)bis(dimethylamido)molybdenum]", "r²SCAN+rVV10": -0.65, "rev-vdW-DF2": -0.56, "optB88-vdW": -0.87}, {"member": "MoCl₅ [molybdenum pentachloride]", "note": "It's held by a transfer of charge, with no bond, and so this depends on its coverage.", "r²SCAN+rVV10": -1.58, "rev-vdW-DF2": -1.23, "optB88-vdW": -1.48}, {"member": "MoF₆ [molybdenum hexafluoride]", "note": "It binds more strongly beyond a barrier to its entry. It's held by a transfer of charge, with no bond, and so this depends on its coverage.", "r²SCAN+rVV10": -1.58, "rev-vdW-DF2": -1.27, "optB88-vdW": -1.52}, {"member": "MoOCl₄ [tetrachlorooxomolybdenum]", "note": "It's held by a transfer of charge, with no bond, and so this depends on its coverage.", "r²SCAN+rVV10": -1.78, "rev-vdW-DF2": -1.41, "optB88-vdW": -1.68}, {"member": "MoO₂Cl₂ [dichlorodioxomolybdenum]", "note": "It's held by a transfer of charge, with no bond, and so this depends on its coverage.", "r²SCAN+rVV10": -0.67, "rev-vdW-DF2": -0.56, "optB88-vdW": -0.74}, {"member": "Ru(chd)(CO)₃ [tricarbonyl(1,3-cyclohexadiene)ruthenium]", "r²SCAN+rVV10": -0.48, "rev-vdW-DF2": -0.4, "optB88-vdW": -0.61}, {"member": "Ru(dmbd)(CO)₃ [tricarbonyl(2,3-dimethylbutadiene)ruthenium]", "r²SCAN+rVV10": -0.44, "rev-vdW-DF2": -0.38, "optB88-vdW": -0.59}, {"member": "Ru(tmm)(CO)₃ [tricarbonyl(trimethylenemethane)ruthenium]", "r²SCAN+rVV10": -0.41, "rev-vdW-DF2": -0.35, "optB88-vdW": -0.53}]}, {"quantity": "the energy of the fastest reaction's top on the full layer, from the reactants, in eV"}, {"quantity": "the whole precursor's adsorption energy on the layer with one molecule missing, in eV", "methods_and_checks": ["Plane-wave PAW DFT on slabs in the DFT code. Learned potentials proposed the structures, r²SCAN+rVV10 converged them, and any other method is a single point on those. Energies have no zero-point terms. Each member has the fastest of its searched reactions, by transition-state theory at 250 °C and 10 Pa, so the sort can change along the series. A product can fall back until its by-product leaves, or until a further step uses it up, which is assumed to take a second. An H atom that splits off an arriving molecule on a metal is assumed not to return. The layer is one packing in a small periodic cell, on an ideal slab, and a missing molecule repeats in every cell. A real layer has a range of gaps, and boundaries and dirt, and can spread aside to make room. A co-reactant can also change it, as by hydrolysing a silane's remaining ligands. So these numbers don't say whether a real film grows. No barrier in a layer has been checked against a measurement. Forty cases on layers were searched again, from another seed and with twice the effort. In r²SCAN+rVV10, 76 bound states moved by 0.06 eV on average (5% of the binding), and three were lower by 0.2 to 0.9 eV. 126 reactions' tops moved by 0.15 eV (13% of their mean distance from the gas's level): 12 were lower by 0.2 to 1.3 eV, and 14 higher by 0.2 to 1.0. So the fastest rate at 250 °C moved over a hundredfold on 17 of 75 faces. Both searches share their potentials and their rules for sites, and can miss the same path. These are calculated steps on ideal slabs, and no forecast of whether or where a film grows, even where the methods agree. A rule that we built on such steps called 22 of 50 published cases of selective deposition rightly (44%), where always saying “no selectivity” gets 25."], "members": [{"member": "Hf(NMe₂)₄ [tetrakis(dimethylamido)hafnium]", "r²SCAN+rVV10": -0.73, "rev-vdW-DF2": -0.58, "optB88-vdW": -0.9}, {"member": "HfCl₄ [hafnium tetrachloride]", "note": "It binds more strongly beyond a barrier to its entry.", "r²SCAN+rVV10": -0.54, "rev-vdW-DF2": -0.45, "optB88-vdW": -0.68}, {"member": "Mo(CO)₆ [hexacarbonylmolybdenum]", "r²SCAN+rVV10": -0.57, "rev-vdW-DF2": -0.45, "optB88-vdW": -0.71}, {"member": "Mo(NtBu)₂(NMe₂)₂ [bis(tert-butylimido)bis(dimethylamido)molybdenum]", "r²SCAN+rVV10": -0.71, "rev-vdW-DF2": -0.56, "optB88-vdW": -0.92}, {"member": "MoCl₅ [molybdenum pentachloride]", "r²SCAN+rVV10": -3.1, "rev-vdW-DF2": -2.02, "optB88-vdW": -2.42}, {"member": "MoF₆ [molybdenum hexafluoride]", "r²SCAN+rVV10": -4.56, "rev-vdW-DF2": -3.24, "optB88-vdW": -3.74}, {"member": "MoOCl₄ [tetrachlorooxomolybdenum]", "r²SCAN+rVV10": -3.2, "rev-vdW-DF2": -2.04, "optB88-vdW": -2.47}, {"member": "MoO₂Cl₂ [dichlorodioxomolybdenum]", "r²SCAN+rVV10": -4.07, "rev-vdW-DF2": -3.37, "optB88-vdW": -3.64}, {"member": "Ru(chd)(CO)₃ [tricarbonyl(1,3-cyclohexadiene)ruthenium]", "r²SCAN+rVV10": -0.71, "rev-vdW-DF2": -0.56, "optB88-vdW": -0.86}, {"member": "Ru(dmbd)(CO)₃ [tricarbonyl(2,3-dimethylbutadiene)ruthenium]", "r²SCAN+rVV10": -0.63, "rev-vdW-DF2": -0.51, "optB88-vdW": -0.78}, {"member": "Ru(tmm)(CO)₃ [tricarbonyl(trimethylenemethane)ruthenium]", "r²SCAN+rVV10": -0.6, "rev-vdW-DF2": -0.5, "optB88-vdW": -0.75}]}, {"quantity": "the energy of the fastest reaction's top on the layer with one molecule missing, from the reactants, in eV"}]}